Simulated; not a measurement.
{"material": "Cmm2 V₂MoO₈(010) on P2₁/m HfSe₃(001)", "family": "junctions of semiconductors and insulators", "design": {"substrate": "HfSe3", "film": "V2MoO8", "fit": 1}, "method": "One abrupt interface between two stoichiometric slabs in vacuum, at 0 K, with the film strained to the substrate. Indices are on the axes of each space group's standard setting. Each crystal was relaxed beforehand in r²SCAN+rVV10 in VASP. The learned potential PET-MAD ranked its faces and endings, and with D3 chose the arrangement, and but for magnetic metals and some other magnets set the film's thinning and inner displacements and each slab's far face, which DFT holds as they are. r²SCAN+rVV10 in our DFT code (PAW, 480 eV, dipole correction) relaxed up to 6 Å on each side of the interface, and the same atoms of each slab alone, for up to three pairs of endings. The values are those of the pair with the highest work of separation less the cost of its two cuts, which is the potential's less what the bare slabs gain in DFT. Band edges are those of the unstrained bulk crystals in HSE06, plus any spin–orbit shift from r²SCAN in VASP, lined up by the atoms' potentials in each slab's middle, and followed to the interface along any field there.", "check_against_measurements": {"summary": "The valence offsets were compared with published measurements on 103 pairs, whatever face was measured, and the conduction offsets on 40, many of them derived from measured gaps. They were 0.91 and 0.93 eV off (root mean square). Half of the valence offsets were within 0.38 eV, but 19 missed by over 1 eV, and the worst by 3.9 eV. Sorted afterwards, those with a face that is said to be made neutral by a partly filled plane, or with a warning of a field, did no better than predicting no change, and those with a gap of over 6 eV were about 1.2 eV off. The work and the dipole are unchecked. About a fifth of the library was added after this comparison: most of its magnets, ordered alloys and semimetals, every crystal of over 24 atoms, and those with Pr, Nd or a noble gas.", "properties": {"valence offset": {"bar": "missed, with a mean error in a change of 0.92 eV, against a bar of 0.35 and 1.76 for predicting no change", "least_change_taken_as_resolved": "0.95 eV"}, "conduction offset": {"bar": "missed, with a mean error in a change of 0.70 eV, against a bar of 0.35 and 1.42 for predicting no change", "least_change_taken_as_resolved": "0.95 eV"}}}, "known_limit": "Our DFT code often warns that a k-mesh, which is shifted off Γ, lacks the crystal's symmetry. For 107 bulk crystals with that warning, the HSE06 gaps were within 0.1 eV of VASP's. Its effect on the slabs is untested.", "warnings": ["Nothing tests how far the two crystals would react in time, or whether this interface could be grown. Other faces, endings or oxygen contents can give very different values."], "caution": "Some of these results are doubtful; see the notes after them.", "substrate": {"formula": "HfSe3", "space_group": "P2_1/m", "lattice_lengths_A": [5.377, 3.723, 9.495], "face": "(001)", "cells_in_the_ending": 1, "outer_planes_before_relaxing": "Se₂, Hf at 1.6 Å, Se at 2.6 Å", "on_the_relaxed_bare_face": "each element's outermost atom lies at a depth of 0.0 Å for Se and 1.6 Å for Hf", "hse06_gap_eV": 0.83, "r2scan_rvv10_gap_without_spin_orbit_coupling_eV": 0.45, "spin_orbit_coupling_included": true, "bare_ionisation_energy_eV": 5.63, "bare_electron_affinity_eV": 4.8}, "film": {"formula": "V2MoO8", "space_group": "Cmm2", "lattice_lengths_A": [3.654, 19.198, 3.999], "face": "(010)", "cells_in_the_ending": 1, "outer_planes_before_relaxing": "O, VO at 0.4 Å, O at 2.1 Å", "on_the_relaxed_bare_face": "each element's outermost atom lies at a depth of 0.0 Å for O, 0.9 Å for V and 4.4 Å for Mo", "note": "The lattice lengths are the unstrained crystal's, and the bare levels the strained film's.", "hse06_gap_eV": 1.95, "r2scan_rvv10_gap_without_spin_orbit_coupling_eV": 1.01, "spin_orbit_coupling_included": true, "bare_ionisation_energy_eV": 8.41, "bare_electron_affinity_eV": 6.47}, "fit": "4 cells of V₂MoO₈(010) on 3 of HfSe₃(001), with [100] along [010], in 60.1 Å² and 204 atoms; the film is strained by +1.9% and +0.8% in the plane and −1.3% along its normal", "values": {"valence_offset_eV": -1.99, "conduction_offset_eV": -0.87, "work_of_separation_J_per_m2": 0.3, "shortest_distance_across_A": 3.19, "interface_dipole_eV": 0.79, "alignment": "a broken gap (type III), with the lower conduction edge in V₂MoO₈ and the higher valence edge in HfSe₃"}, "standard_errors": {"valence_offset_eV": 0.2, "conduction_offset_eV": 0.2, "interface_dipole_eV": 0.2}, "definitions": {"valence_offset_eV": "The film's valence edge less the substrate's.", "conduction_offset_eV": "The film's conduction edge less the substrate's.", "work_of_separation_J_per_m2": "The energy to part the interface into two relaxed slabs, with the film still strained.", "shortest_distance_across_A": "The shortest distance between an atom of the substrate and one of the film.", "interface_dipole_eV": "How far joining raises the film's levels against the substrate's, from where a common vacuum level puts them.", "standard_errors": "Rough allowances for tied endings, a field in a slab, charge in r²SCAN's bands or a semimetal's gap on the k-mesh. They aren't statistical, and leave out the method's own error."}, "search": ["the learned potential PET-MAD, with D3's dispersion, relaxed 32 placings, and has a work of separation of 0.36 J/m² for this one", "HfSe₃ ends, before relaxing and in one cell of its face, in Se₂, Hf at 1.6 Å, Se at 2.6 Å", "V₂MoO₈ ends, before relaxing and in one cell of its face, in O, VO at 0.4 Å, O at 2.1 Å"], "other_endings": [], "bonding": "shortest distance across 3.19 Å (O–Se, the film's atom first); contacts within 1.17 times their covalent radii and 0.7 Å of both atoms' shortest: none", "structure": {"cell_A": [[3.723, 0.0, 0.0], [0.0, 16.13, 0.0], [0.0, 0.0, 69.12]], "symbols": "Se Se Hf Se Se Hf Se Se Se Se Hf Se Se Hf Se Se Se Se Hf Se Se Hf Se Se Se Se Hf Se Se Hf Se Se Se Se Hf Se Se Hf Se Se Se Se Hf Se Se Hf Se Se Se Se Hf Se Se Hf Se Se Se Se Hf Se Se Hf Se Se Se Se Hf Se Se Hf Se Se O V O O Mo O O O O V O O V O O Mo O O O O V O O V O O Mo O O O O V O O V O O Mo O O O O V O O V O O Mo O O O O V O O V O O Mo O O O O V O O V O O Mo O O O O V O O V O O Mo O O O O V O O V O O Mo O O O O V O O V O O Mo O O O O V O O V O O Mo O O O O V O O V O O Mo O O O O V O", "substrate_atoms": 72, "positions_from_the_learned_potential_A": [[0.93, 5.16, 7.12], [0.92, 2.14, 7.14], [2.79, 0.96, 8.74], [2.79, 3.65, 9.73], [0.93, 0.96, 10.71], [0.93, 3.65, 11.7], [2.79, 2.45, 13.29], [2.79, 4.82, 13.33], [0.93, 1.01, 16.54], [0.93, 3.38, 16.57], [2.79, 2.18, 18.17], [2.79, 4.88, 19.14], [0.93, 2.18, 20.13], [0.93, 4.88, 21.11], [2.79, 3.68, 22.71], [2.79, 0.67, 22.74], [0.93, 2.24, 25.95], [0.93, 4.61, 25.98], [2.79, 3.42, 27.58], [2.8, 0.73, 28.58], [0.93, 3.41, 29.55], [0.95, 0.75, 30.58], [2.78, 4.93, 32.12], [2.8, 1.92, 32.17], [0.93, 10.54, 7.12], [0.92, 7.52, 7.14], [2.79, 6.34, 8.74], [2.79, 9.03, 9.73], [0.93, 6.33, 10.71], [0.93, 9.02, 11.7], [2.79, 7.83, 13.29], [2.79, 10.19, 13.33], [0.93, 6.39, 16.54], [0.93, 8.75, 16.57], [2.79, 7.56, 18.17], [2.79, 10.25, 19.14], [0.93, 7.56, 20.13], [0.93, 10.25, 21.11], [2.79, 9.06, 22.71], [2.79, 6.05, 22.74], [0.93, 7.62, 25.95], [0.93, 9.99, 25.98], [2.79, 8.79, 27.58], [2.78, 6.1, 28.54], [0.93, 8.79, 29.54], [0.91, 6.08, 30.53], [2.84, 10.33, 32.13], [2.75, 7.28, 32.08], [0.93, 15.92, 7.12], [0.92, 12.9, 7.14], [2.79, 11.71, 8.74], [2.79, 14.4, 9.73], [0.93, 11.71, 10.71], [0.93, 14.4, 11.7], [2.79, 13.2, 13.29], [2.79, 15.57, 13.33], [0.93, 11.77, 16.54], [0.93, 14.13, 16.57], [2.79, 12.94, 18.17], [2.79, 15.63, 19.14], [0.93, 12.94, 20.13], [0.93, 15.63, 21.11], [2.79, 14.44, 22.71], [2.79, 11.42, 22.74], [0.93, 13.0, 25.95], [0.93, 15.36, 25.98], [2.79, 14.17, 27.58], [2.81, 11.48, 28.55], [0.94, 14.18, 29.55], [0.94, 11.49, 30.52], [2.83, 15.7, 32.18], [2.77, 12.68, 32.1], [3.1, 0.05, 62.0], [1.0, 0.37, 61.63], [1.16, 14.05, 61.9], [1.1, 0.22, 59.88], [1.32, 0.56, 58.02], [1.22, 14.34, 58.01], [3.04, 0.21, 58.01], [1.1, 0.23, 56.15], [1.09, 14.32, 54.43], [1.08, 0.65, 54.41], [2.95, 0.32, 54.07], [1.09, 0.31, 52.49], [2.94, 0.65, 52.13], [2.95, 14.31, 52.1], [2.96, 0.23, 50.4], [3.17, 0.59, 48.53], [3.04, 14.34, 48.53], [1.18, 0.22, 48.53], [2.96, 0.23, 46.67], [2.95, 14.32, 44.96], [2.94, 0.65, 44.94], [1.09, 0.32, 44.59], [2.95, 0.31, 43.01], [1.08, 0.65, 42.66], [1.09, 14.31, 42.63], [1.1, 0.23, 40.92], [1.33, 0.62, 39.11], [1.23, 14.33, 39.16], [3.06, 0.26, 39.12], [1.11, 0.14, 37.3], [1.12, 14.07, 34.86], [0.85, 15.85, 35.62], [2.95, 15.62, 35.62], [3.1, 4.08, 62.0], [1.0, 4.41, 61.63], [1.16, 1.96, 61.9], [1.1, 4.25, 59.88], [1.32, 4.6, 58.02], [1.22, 2.24, 58.01], [3.04, 4.24, 58.01], [1.1, 4.26, 56.15], [1.09, 2.22, 54.43], [1.08, 4.69, 54.41], [2.95, 4.35, 54.07], [1.09, 4.35, 52.49], [2.94, 4.68, 52.13], [2.95, 2.21, 52.1], [2.96, 4.27, 50.4], [3.17, 4.62, 48.53], [3.04, 2.25, 48.53], [1.18, 4.25, 48.53], [2.96, 4.26, 46.67], [2.95, 2.22, 44.96], [2.94, 4.69, 44.94], [1.09, 4.35, 44.59], [2.95, 4.35, 43.01], [1.08, 4.68, 42.66], [1.09, 2.21, 42.63], [1.1, 4.27, 40.92], [1.27, 4.64, 38.98], [1.23, 2.3, 39.1], [3.01, 4.38, 39.14], [1.09, 4.15, 37.25], [1.02, 1.2, 34.83], [0.78, 2.96, 35.73], [2.88, 2.67, 36.08], [3.1, 8.11, 62.0], [1.0, 8.44, 61.63], [1.16, 5.99, 61.9], [1.1, 8.28, 59.88], [1.32, 8.63, 58.02], [1.22, 6.27, 58.01], [3.04, 8.28, 58.01], [1.1, 8.3, 56.15], [1.09, 6.26, 54.43], [1.08, 8.72, 54.41], [2.95, 8.38, 54.07], [1.09, 8.38, 52.49], [2.94, 8.71, 52.13], [2.95, 6.24, 52.1], [2.96, 8.3, 50.4], [3.17, 8.65, 48.53], [3.04, 6.28, 48.53], [1.18, 8.28, 48.53], [2.96, 8.3, 46.67], [2.95, 6.26, 44.96], [2.94, 8.72, 44.94], [1.09, 8.38, 44.59], [2.95, 8.38, 43.01], [1.08, 8.71, 42.66], [1.09, 6.24, 42.63], [1.1, 8.3, 40.92], [1.24, 8.56, 39.11], [1.15, 6.38, 38.9], [3.01, 8.27, 38.96], [1.16, 8.57, 37.04], [0.8, 3.93, 34.48], [1.28, 8.88, 35.42], [2.92, 8.46, 35.01], [3.1, 12.15, 62.0], [1.0, 12.47, 61.63], [1.16, 10.02, 61.9], [1.1, 12.31, 59.88], [1.32, 12.66, 58.02], [1.22, 10.31, 58.01], [3.04, 12.31, 58.01], [1.1, 12.33, 56.15], [1.09, 10.29, 54.43], [1.08, 12.75, 54.41], [2.95, 12.41, 54.07], [1.09, 12.41, 52.49], [2.94, 12.74, 52.13], [2.95, 10.27, 52.1], [2.96, 12.33, 50.4], [3.17, 12.68, 48.53], [3.04, 10.31, 48.53], [1.18, 12.31, 48.53], [2.96, 12.33, 46.67], [2.95, 10.29, 44.96], [2.94, 12.75, 44.94], [1.09, 12.41, 44.59], [2.95, 12.41, 43.01], [1.08, 12.74, 42.66], [1.09, 10.27, 42.63], [1.1, 12.33, 40.92], [1.27, 12.65, 39.11], [1.17, 10.27, 39.07], [3.01, 12.27, 39.02], [1.07, 12.53, 37.16], [1.18, 10.5, 35.13], [0.9, 12.49, 35.47], [3.01, 12.26, 35.21]], "relaxed_positions_A": [[0.93, 5.16, 7.12], [0.92, 2.14, 7.14], [2.79, 0.96, 8.74], [2.79, 3.65, 9.73], [0.93, 0.96, 10.71], [0.93, 3.65, 11.7], [2.79, 2.45, 13.29], [2.79, 4.82, 13.33], [0.93, 1.01, 16.54], [0.93, 3.38, 16.57], [2.79, 2.18, 18.17], [2.79, 4.88, 19.14], [0.93, 2.18, 20.13], [0.93, 4.88, 21.11], [2.79, 3.68, 22.71], [2.79, 0.67, 22.74], [0.93, 2.24, 25.95], [0.93, 4.61, 25.98], [2.79, 3.42, 27.58], [2.8, 0.73, 28.57], [0.93, 3.41, 29.54], [0.94, 0.73, 30.56], [2.77, 4.93, 32.12], [2.8, 1.92, 32.15], [0.93, 10.54, 7.12], [0.92, 7.52, 7.14], [2.79, 6.34, 8.74], [2.79, 9.03, 9.73], [0.93, 6.33, 10.71], [0.93, 9.02, 11.7], [2.79, 7.83, 13.29], [2.79, 10.19, 13.33], [0.93, 6.39, 16.54], [0.93, 8.75, 16.57], [2.79, 7.56, 18.17], [2.79, 10.25, 19.14], [0.93, 7.56, 20.13], [0.93, 10.25, 21.11], [2.79, 9.06, 22.71], [2.79, 6.05, 22.74], [0.93, 7.62, 25.95], [0.93, 9.99, 25.98], [2.79, 8.79, 27.58], [2.78, 6.1, 28.54], [0.93, 8.79, 29.54], [0.92, 6.09, 30.51], [2.81, 10.31, 32.14], [2.78, 7.28, 32.1], [0.93, 15.92, 7.12], [0.92, 12.9, 7.14], [2.79, 11.71, 8.74], [2.79, 14.4, 9.73], [0.93, 11.71, 10.71], [0.93, 14.4, 11.7], [2.79, 13.2, 13.29], [2.79, 15.57, 13.33], [0.93, 11.77, 16.54], [0.93, 14.13, 16.57], [2.79, 12.94, 18.17], [2.79, 15.63, 19.14], [0.93, 12.94, 20.13], [0.93, 15.63, 21.11], [2.79, 14.44, 22.71], [2.79, 11.42, 22.74], [0.93, 13.0, 25.95], [0.93, 15.36, 25.98], [2.79, 14.17, 27.58], [2.79, 11.48, 28.55], [0.93, 14.17, 29.55], [0.93, 11.48, 30.51], [2.8, 15.69, 32.18], [2.78, 12.67, 32.11], [3.08, 0.08, 62.05], [0.99, 0.41, 61.68], [1.14, 14.09, 61.94], [1.09, 0.25, 59.93], [1.3, 0.6, 58.06], [1.21, 14.37, 58.06], [3.03, 0.25, 58.05], [1.09, 0.27, 56.19], [1.07, 14.36, 54.48], [1.07, 0.69, 54.46], [2.94, 0.35, 54.11], [1.08, 0.35, 52.53], [2.93, 0.68, 52.18], [2.94, 14.34, 52.15], [2.95, 0.27, 50.44], [3.16, 0.62, 48.58], [3.03, 14.38, 48.58], [1.17, 0.25, 48.58], [2.95, 0.27, 46.72], [2.94, 14.36, 45.0], [2.93, 0.69, 44.98], [1.08, 0.35, 44.64], [2.94, 0.35, 43.06], [1.06, 0.68, 42.7], [1.08, 14.34, 42.67], [1.09, 0.27, 40.97], [1.35, 0.62, 39.15], [1.28, 14.37, 39.19], [3.07, 0.26, 39.19], [1.11, 0.15, 37.35], [1.13, 14.04, 34.95], [0.86, 15.84, 35.67], [2.96, 15.61, 35.7], [3.08, 4.12, 62.05], [0.99, 4.44, 61.68], [1.14, 1.99, 61.94], [1.09, 4.28, 59.93], [1.3, 4.63, 58.06], [1.21, 2.27, 58.06], [3.03, 4.28, 58.05], [1.09, 4.3, 56.19], [1.07, 2.26, 54.48], [1.07, 4.72, 54.46], [2.94, 4.38, 54.11], [1.08, 4.38, 52.53], [2.93, 4.71, 52.18], [2.94, 2.24, 52.15], [2.95, 4.3, 50.44], [3.16, 4.65, 48.58], [3.03, 2.28, 48.58], [1.17, 4.28, 48.58], [2.95, 4.3, 46.72], [2.94, 2.26, 45.0], [2.93, 4.72, 44.98], [1.08, 4.38, 44.64], [2.94, 4.38, 43.06], [1.06, 4.71, 42.7], [1.08, 2.24, 42.67], [1.09, 4.3, 40.97], [1.27, 4.66, 39.03], [1.25, 2.31, 39.11], [3.01, 4.37, 39.19], [1.08, 4.18, 37.31], [1.04, 1.2, 34.9], [0.8, 2.95, 35.83], [2.89, 2.64, 36.19], [3.08, 8.15, 62.05], [0.99, 8.47, 61.68], [1.14, 6.02, 61.94], [1.09, 8.32, 59.93], [1.3, 8.66, 58.06], [1.21, 6.31, 58.06], [3.03, 8.31, 58.05], [1.09, 8.33, 56.19], [1.07, 6.29, 54.48], [1.07, 8.75, 54.46], [2.94, 8.42, 54.11], [1.08, 8.41, 52.53], [2.93, 8.74, 52.18], [2.94, 6.28, 52.15], [2.95, 8.33, 50.44], [3.16, 8.68, 48.58], [3.03, 6.31, 48.58], [1.17, 8.31, 48.58], [2.95, 8.33, 46.72], [2.94, 6.29, 45.0], [2.93, 8.75, 44.98], [1.08, 8.42, 44.64], [2.94, 8.41, 43.06], [1.06, 8.74, 42.7], [1.08, 6.28, 42.67], [1.09, 8.33, 40.97], [1.27, 8.6, 39.15], [1.18, 6.4, 38.96], [3.02, 8.32, 39.02], [1.11, 8.57, 37.1], [0.81, 3.94, 34.6], [1.25, 8.88, 35.47], [2.86, 8.44, 35.08], [3.08, 12.18, 62.05], [0.99, 12.51, 61.68], [1.14, 10.06, 61.94], [1.09, 12.35, 59.93], [1.3, 12.7, 58.06], [1.21, 10.34, 58.06], [3.03, 12.34, 58.05], [1.09, 12.36, 56.19], [1.07, 10.32, 54.48], [1.07, 12.78, 54.46], [2.94, 12.45, 54.11], [1.08, 12.45, 52.53], [2.93, 12.78, 52.18], [2.94, 10.31, 52.15], [2.95, 12.37, 50.44], [3.16, 12.72, 48.58], [3.03, 10.35, 48.58], [1.17, 12.35, 48.58], [2.95, 12.36, 46.72], [2.94, 10.32, 45.0], [2.93, 12.78, 44.98], [1.08, 12.45, 44.64], [2.94, 12.45, 43.06], [1.06, 12.78, 42.7], [1.08, 10.31, 42.67], [1.09, 12.37, 40.97], [1.33, 12.68, 39.15], [1.21, 10.31, 39.12], [3.05, 12.29, 39.11], [1.07, 12.51, 37.25], [1.15, 10.5, 35.18], [0.89, 12.47, 35.55], [3.0, 12.24, 35.31]], "largest_force_eV_per_A": 0.076}, "notes_on_the_results": {"warnings": ["The slab of V₂MoO₈ carries a field, by which its levels are put 0.24 eV lower at the interface than in its middle. The values are less sure for that.", "In the slab of V₂MoO₈, the elements' potentials have shifted from the bulk's by amounts that differ by 0.35 eV, and their mean places its edges.", "Alone, the slab of V₂MoO₈ has states deep in its gap, as a face that isn't fully reconstructed does. Its bare levels, the dipole and the work may therefore be far from a real surface's, and so may the line-up where the crystals hardly bond.", "In r²SCAN's narrower gaps the two crystals' bands overlap, so charge that passes between them may make the offsets too small.", "The joined cell has rearranged, moving an atom of O in V₂MoO₈ by 2.5 Å, and another search could end elsewhere.", "Alone, the slab of V₂MoO₈ has rearranged, moving an atom of O by 2.5 Å, much as in the joined cell. Its bare levels are that slab's, and the work is measured against it."]}, "run_times": ["structure search with the learned potential PET-MAD and D3 (204 atoms): 876 s on 16 vCPUs (AMD EPYC).", "r²SCAN+rVV10 potentials and edges of a bulk crystal in our DFT code, 2 runs (8 to 11 atoms): 6 to 14 s each on 16 vCPUs (AMD EPYC, Intel Xeon).", "HSE06 band edges of a bulk crystal in our DFT code, 2 runs (8 to 11 atoms): 15 to 19 s each on 16 vCPUs (AMD EPYC, Intel Xeon).", "r²SCAN+rVV10 relaxation of a slab in our DFT code, 3 runs (72 to 204 atoms): 133 to 1,787 s each on 16 vCPUs (AMD EPYC).", "r²SCAN+rVV10 single point of a slab in our DFT code, 3 runs (72 to 204 atoms): 72 to 632 s each on 16 vCPUs (AMD EPYC, Intel Xeon)."]}